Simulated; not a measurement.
{"reaction": "Ru(C2H5)Cp(CO)2 + SiH(OSiH3)3 → RuHCp(CO)2 + Si(OSiH3)3(CH2CH3)", "site": "SiH(OSiH3)3 stands for a hydride. The surface is silica.", "what": "Exchange. It breaks Ru–C and Si–H, and makes Ru–H and Si–C.", "abbreviations": {"Cp": "cyclopentadienyl, C5H5"}, "about": "In area-selective deposition, unwanted growth often starts at a few sites or flaws of the surface that should stay bare. This is one first reaction at such a site, of a precursor, a fragment of one, an inhibitor, a co-reactant or a by-product. The second reactant is a small molecule that stands for one site of a surface, and its other groups only cap the bonds that would go on into the solid. It's free in the gas, so it lacks the solid's stiffness, crowding and neighbouring sites, and a cap that bends round and binds can set a value or a trend. Each molecule is taken as a monomer, though some dimerise, as many of Al's do. The entropies and rates are those of two free molecules, so they don't give a chance of sticking to a surface. The reaction was listed by rule, so the same pair may react faster in another way, and its molecules may never have been made. A complex may be held by a cap, and needn't be the lowest. Formulas show which atoms were joined at the start, and no multiple bonds.", "method": {"program": "PySCF 2.15.1, in Gaussian basis sets with density fitting. Elements beyond Kr have scalar-relativistic core potentials, and lighter ones no relativity.", "search": "The learned potential OrbMol-v2 searched each molecule's shapes, conformers and spins. It sought the path from random guesses with the bonds half made, and by drawing the free molecules together, and followed each saddle down on both sides. Isomers of one complex are taken to interconvert freely.", "structures": "The lowest few forms of each molecule and the lowest path's saddles were relaxed in ωB97X-D3(BJ), in def2-TZVP with def2-SVP on C and H. So were that path's intermediates, and the reactants' complex and the deepest one where the potential binds them by over 34 kJ/mol, in one whole spin. That functional also gave the harmonic vibrations (by finite differences), the dipoles, the Mayer bond orders and the Hirshfeld charges, whose free atoms are spherical, spin-restricted Hartree–Fock ones.", "energies": "Single points on those structures in def2-TZVPD, with no counterpoise correction. ωB97M-V is the main method, and each molecule has the spin that is lowest in it. Open shells are unrestricted, and so is a singlet saddle, pair's complex or molecule with a partly filled d shell, where ωB97X-D3(BJ) finds that lower. Those states were tested for stability only in that functional, from which the others start. The d⁰ molecules of Cr, Ru and Os were tested too, unless a doubt says otherwise, but are taken as open shells only where all four functionals prefer that by 8 kJ/mol or more, since exact exchange favours it. Other singlet molecules are restricted and untested. r²SCAN has no exact exchange, and usually puts barriers too low. Spin–orbit coupling is left out, but for the levels of free O, OH and halogen atoms, which are from separate first-order PBE0 runs in our DFT code.", "thermal_terms": "Ideal gases at 1 bar, of rigid rotors with unscaled harmonic vibrations, each in one conformer. The entropy of modes under about 100 cm⁻¹ is damped by Grimme's formula. All the methods share these terms."}, "known_errors": ["Against measurements on small molecules, ωB97M-V missed three of our five marks. Its reaction enthalpies are off by 7 kJ/mol on average (8%) in 27 cases with no transition metal, which passed, and by 20 (24%) in 14 with one, which missed. Its 16 rates of abstraction are off threefold on average, which passed. Its 12 other rates are off twentyfold, and their changes between like cases by 106%, which missed. The worst are its only two of transition metals: Ti(NMe2)4 with NH3 is ten million times too slow, for no known reason, and Fe(CO)4 with H2, which changes spin, 20,000 times too fast. Its 20 activation energies are off by 7 kJ/mol (42%), which missed. In that order CCSD(T), which lacks that Ti case, is off by 6%, 16%, elevenfold, eightfold and 21%. Four more cases have no calculated rate. Nearly all the rates are of silanes and germanes, and none is of Mo, W, Ru, Rh or Ir, nor of an exchange between centres, a silylation, an addition to an oxo or a transfer of O.", "In 47 random cases with a rate, most of them small, a separate search from other random starts gave one over ten times higher in 1 (2%), by 300,000 times, and over ten times lower in 2.", "DFT refines only the potential's lowest saddle for a stage, unless that fails. ", "No site's model was checked against a measurement on a surface. So a small difference between two sites may be chance."], "molecules": {"Ru(C2H5)Cp(CO)2": {"spin": "singlet", "reacting_bonds": ["Ru–C 2.13 Å, order 0.91"], "charges_e": ["Ru +0.33"], "dipole_D": 2.94, "symmetry_number": 1}, "SiH(OSiH3)3": {"spin": "singlet", "reacting_bonds": ["Si–H 1.47 Å, order 0.97"], "charges_e": ["Si +0.56"], "dipole_D": 0.9, "symmetry_number": 3}, "RuHCp(CO)2": {"spin": "singlet", "reacting_bonds": ["Ru–H 1.58 Å, order 0.82"], "charges_e": ["Ru +0.26"], "dipole_D": 3.16, "symmetry_number": 1}, "Si(OSiH3)3(CH2CH3)": {"spin": "singlet", "reacting_bonds": ["Si–C 1.84 Å, order 1.16"], "charges_e": ["Si +0.56"], "dipole_D": 0.24, "symmetry_number": 1}}, "reaction_enthalpy_at_298_K_kJ_mol": {"ωB97M-V": -82.6, "PW6B95-D3(BJ)": -77.1, "PBE0-D3(BJ)": -82.3, "r²SCAN-D4": -79.1, "range": "5.5 kJ/mol, 7% of their mean size", "signs": "agree"}, "of_which_zero_point_kJ_mol": -2.0, "reaction_entropy_at_298_K_J_mol_K": 11.1, "ωB97M-V_reaction_free_energy_at_1_bar_kJ_mol": {"100 °C": -86.7, "200 °C": -87.7, "300 °C": -88.7, "400 °C": -89.7}, "paths": [{"whole_spin": "singlet", "tries": 224, "path": "The lowest found, which DFT didn't confirm whole, so it has no rate. A lower one may exist.", "stages": [{"saddle_between": "an intermediate that of the reacting bonds has only the old Ru–C and the new Ru–H and the products' complex, by descents in DFT", "imaginary_mode_cm-1": "87i", "enthalpy_over_the_free_reactants_at_298_K_kJ_mol": {"ωB97M-V": 179.6, "PW6B95-D3(BJ)": 175.3, "PBE0-D3(BJ)": 163.8, "r²SCAN-D4": 162.9, "range": "16.7 kJ/mol, 10% of their mean size", "signs": "agree"}, "of_which_zero_point_kJ_mol": -1.6, "entropy_at_298_K_J_mol_K": -207.2, "parting": ["Ru–C 2.25 Å, order 0.44", "Si–H 2.09 Å, order 0.16"], "forming": ["Ru–H 1.54 Å, order 0.77", "Si–C 2.12 Å, order 0.57"], "other_bonds_between_the_two": ["Ru–Si 2.46 Å, order 0.60"], "charge_on_the_first_reactants_atoms_e": 0.13, "structure_Å": "Ru 0.00 0.00 0.00; C -1.31 1.83 0.06; H -2.30 2.04 -0.38; H -1.62 1.33 0.98; C -0.56 3.12 0.39; H -0.07 3.57 -0.49; H 0.22 2.94 1.15; H -1.25 3.87 0.80; C -3.03 -0.02 2.08; H -3.89 0.60 2.36; C -1.83 -0.18 2.85; H -1.64 0.26 3.83; C -0.97 -1.03 2.17; H -0.05 -1.46 2.58; C -1.57 -1.35 0.87; H -1.45 -2.32 0.39; C -2.89 -0.72 0.90; H -3.62 -0.78 0.09; C 1.47 1.04 -0.60; O 2.39 1.62 -0.97; C 1.13 -1.52 0.14; O 1.79 -2.45 0.15; Si -2.89 -0.99 -2.95; H -2.04 -2.11 -2.46; H -4.32 -1.28 -2.65; H -2.71 -0.85 -4.42; O -2.50 0.41 -2.19; Si -1.05 1.12 -1.92; H -0.18 -0.70 -1.36; O -1.15 2.68 -2.46; Si -2.33 3.77 -2.74; H -3.27 3.82 -1.58; H -1.70 5.10 -2.91; H -3.10 3.42 -3.96; O -0.03 0.56 -3.11; Si 0.34 1.28 -4.55; H 1.05 0.26 -5.37; H 1.23 2.45 -4.35; H -0.89 1.71 -5.26"}], "lowest_complexes_found": [{"what": "the products' complex", "enthalpy_over_the_free_reactants_at_298_K_kJ_mol": {"ωB97M-V": -108.6, "PW6B95-D3(BJ)": -104.1, "PBE0-D3(BJ)": -107.9, "r²SCAN-D4": -99.4, "range": "9.2 kJ/mol, 9% of their mean size", "signs": "agree"}, "entropy_at_298_K_J_mol_K": -177.1, "parting": ["Ru–C 4.20 Å, order 0.00", "Si–H 3.00 Å, order 0.00"], "forming": ["Ru–H 1.58 Å, order 0.81", "Si–C 1.84 Å, order 1.15"], "charge_on_the_first_reactants_atoms_e": 0.08}]}], "doubts": ["Some of these results are doubtful; see the notes after them."], "notes_on_the_results": {"doubts": ["On the potential the singlet saddle's descent towards the reactants stops in a strained form, about 188 kJ/mol over them. The way between the two wasn't sought, so the barrier may be higher.", "In DFT the singlet path stops at an intermediate, and the rest of the way wasn't followed, so a higher saddle may have been missed."]}, "run_times": ["search over shapes, conformers and spins, with the learned potential OrbMol-v2, 4 runs (16 to 23 atoms): 73 to 219 s each on 4 vCPUs (AMD EPYC).", "ωB97X-D3(BJ) relaxations and vibrations, and single points in four functionals, in PySCF, 3 runs (16 to 22 atoms): 1,118 to 4,046 s each on 8 vCPUs (AMD EPYC).", "ωB97X-D3(BJ) relaxations and vibrations, and single points in four functionals, in PySCF (23 atoms): 1,590 s on 16 vCPUs (Intel Xeon).", "search for a reaction's path, with the learned potential OrbMol-v2, 2 runs (39 atoms): 2,460 to 3,261 s each on 16 vCPUs (AMD EPYC).", "ωB97X-D3(BJ) saddle search and vibrations, and single points in four functionals, in PySCF (39 atoms): 32,603 s on 32 vCPUs (AMD EPYC).", "ωB97X-D3(BJ) relaxation of a complex, its vibrations, and single points in four functionals, in PySCF (39 atoms): 13,940 s on 32 vCPUs (AMD EPYC)."]}